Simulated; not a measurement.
{"title": "Ordered monolayers of R–SH (R = 1H,1H,2H,2H-perfluorohexyl) on bare Ta(110)", "method": "Plane-wave PAW DFT in VASP 6.6.1, at 0 K with no vibrations. rev-vdW-DF2 relaxed the structures, and r²SCAN+rVV10, optB88-vdW and BEEF-vdW are single points on those. The three vdW-DFs use VASP's recommended PAW datasets at 500 eV, and r²SCAN+rVV10 harder ones at 600 eV. The single points have real-space projectors, a dipole correction and on a metal a finer mesh of k-points than the relaxations. Smearing is Gaussian, of 0.15 eV on a metal and otherwise 0.03, and energies are extrapolated to none. At each density, rigid molecules with extended chains were packed from random starts, the learned potential PET-MAD-S with D3 relaxed and varied the best of those, and DFT relaxed the lowest few. The free molecule is the lowest of up to four conformers, with its chain extended.", "known_errors": "This kind of calculation missed our marks against measured monolayers, each of which was compared at its measured density, or else at the one with the lowest energy per molecule. For 33 layers the change of work function was off by 0.5 to 0.6 eV (69 to 87%, by the functional), mostly too negative, which is about as poor as guessing one value. Only 8 of those were measured from a clean face, and there rev-vdW-DF2 was off by 0.4 eV (56%). The tilts of 22 were off by 23° (109%), mostly too large. The thicknesses of 13 were off by 18%, and the densities of 18 by 19%, both mostly too small. The energies are unchecked. A second, harder search of 55 random layers found a packing over 0.1 eV lower for 3 of them, by up to 0.3 eV (16%). It moved their changes of work function, which depend strongly on the packing, by about 0.14 eV (12%) on average, and by up to 1.6 eV. Finer k-points moved 16 layers' energies by at most 0.02 eV (0.3% on average). The layer is a perfect crystal with at most three molecules in its cell, on a flat face. So small a cell can space the heads unevenly, which overstates a layer's crowding. A real layer has disordered chains, domains and pinholes, and may rebuild the face, as thiolates do on Cu, Ag and Au by binding adatoms. The search started from the stated form of the head, with acidic protons free to move, so another form may be lower. No barrier to forming the layer, or to its falling apart, was calculated. The energies leave out the entropy that a gas loses on binding, and any solvent, so they don't by themselves say which density forms. ", "face": {"name": "bare Ta(110)", "made": "The slab was cut from the bulk crystal, with 4 atomic layers. The lowest 2 are held at the bulk's places. It keeps the lattice constants of r²SCAN+rVV10, and was relaxed again in each layer's own cell."}, "molecule": {"formula": "C₆H₅F₉S", "smiles": "SCCC(F)(F)C(F)(F)C(F)(F)C(F)(F)F", "R": "1H,1H,2H,2H-perfluorohexyl"}, "equation": "R–SH → RS* + ½ H₂", "notation": "* marks what is on the face, and a negative energy is downhill from the clean face and the gas. A tilt is from the face's normal, and the thickness runs from the clean face's highest atom to each molecule's highest, both other than H, and is averaged over the cell's molecules. The change of work function is that of the vacuum level over the face, against that under the slab.", "layers": [{"molecules_per_nm²": 3.72, "area_per_molecule_Å²": 26.8, "molecules_in_the_cell": 2, "k_points": "4×8", "energy_of_the_equation_per_molecule_eV": {"rev-vdW-DF2": -3.18, "r²SCAN+rVV10": -3.63, "optB88-vdW": -3.38, "BEEF-vdW": -2.94}, "energy_per_area_in_rev-vdW-DF2_eV_per_nm²": -11.9, "change_of_work_function_eV": {"rev-vdW-DF2": -0.47, "r²SCAN+rVV10": -0.62, "optB88-vdW": -0.43, "BEEF-vdW": -0.38}, "work_function_of_the_clean_slab_eV": {"rev-vdW-DF2": 4.99, "r²SCAN+rVV10": 5.01, "optB88-vdW": 4.99, "BEEF-vdW": 5.01}, "tilt_of_each_tail_degrees": [36, 34], "thickness_Å": 9.6, "gauche_bonds_within_the_cell's_tails": 0, "each_molecule's_bonds_to_the_face_Å": ["S–Ta 2.41, S–Ta 2.43, S–Ta 2.71, S–Ta 2.81", "S–Ta 2.42, S–Ta 2.42, S–Ta 2.69, S–Ta 2.79"], "packings_relaxed_with_the_potential": 79, "DFT's_other_packings_above_it_eV_per_molecule": [0.09, 0.21]}, {"molecules_per_nm²": 3.26, "area_per_molecule_Å²": 30.7, "molecules_in_the_cell": 1, "k_points": "8×8", "energy_of_the_equation_per_molecule_eV": {"rev-vdW-DF2": -3.36, "r²SCAN+rVV10": -3.81, "optB88-vdW": -3.53, "BEEF-vdW": -3.16}, "energy_per_area_in_rev-vdW-DF2_eV_per_nm²": -10.9, "change_of_work_function_eV": {"rev-vdW-DF2": -0.08, "r²SCAN+rVV10": -0.2, "optB88-vdW": -0.04, "BEEF-vdW": 0.01}, "work_function_of_the_clean_slab_eV": {"rev-vdW-DF2": 5.0, "r²SCAN+rVV10": 4.99, "optB88-vdW": 4.97, "BEEF-vdW": 4.99}, "tilt_of_each_tail_degrees": [42], "thickness_Å": 9.3, "gauche_bonds_within_the_cell's_tails": 0, "each_molecule's_bonds_to_the_face_Å": ["S–Ta 2.42, S–Ta 2.43, S–Ta 2.75, S–Ta 2.76"], "packings_relaxed_with_the_potential": 64, "DFT's_other_packings_above_it_eV_per_molecule": [0.0, 0.01]}, {"molecules_per_nm²": 2.61, "area_per_molecule_Å²": 38.4, "molecules_in_the_cell": 1, "k_points": "6×8", "energy_of_the_equation_per_molecule_eV": {"rev-vdW-DF2": -3.32, "r²SCAN+rVV10": -3.74, "optB88-vdW": -3.47, "BEEF-vdW": -3.06}, "energy_per_area_in_rev-vdW-DF2_eV_per_nm²": -8.7, "change_of_work_function_eV": {"rev-vdW-DF2": -0.96, "r²SCAN+rVV10": -1.08, "optB88-vdW": -0.93, "BEEF-vdW": -0.88}, "work_function_of_the_clean_slab_eV": {"rev-vdW-DF2": 5.02, "r²SCAN+rVV10": 5.02, "optB88-vdW": 4.99, "BEEF-vdW": 5.01}, "tilt_of_each_tail_degrees": [59], "thickness_Å": 8.1, "gauche_bonds_within_the_cell's_tails": 0, "each_molecule's_bonds_to_the_face_Å": ["S–Ta 2.42, S–Ta 2.42, S–Ta 2.74, S–Ta 2.78"], "packings_relaxed_with_the_potential": 56, "DFT's_other_packings_above_it_eV_per_molecule": [0.03, 0.03]}], "between_the_densities": {"molecules_per_nm²_with_the_lowest_energy_per_molecule": {"rev-vdW-DF2": 3.26, "r²SCAN+rVV10": 3.26, "optB88-vdW": 3.26, "BEEF-vdW": 3.26}, "one_density_is_within_0.05_eV_of_the_lowest_in_every_method": true, "energy_of_each_added_molecule_eV": {"from 2.61 to 3.26 per nm²": {"rev-vdW-DF2": -3.5, "r²SCAN+rVV10": -4.1, "optB88-vdW": -3.8, "BEEF-vdW": -3.5}, "from 3.26 to 3.72 per nm²": {"rev-vdW-DF2": -2.0, "r²SCAN+rVV10": -2.4, "optB88-vdW": -2.3, "BEEF-vdW": -1.4}}, "note": "An added molecule's energy is a small difference between two layers, which magnifies their errors several times."}, "structure_of_one_layer": {"molecules_per_nm²": 3.26, "cell_Å": [[5.705, 0.0, 0.0], [-1.902, 5.379, 0.0], [0.0, 0.0, 36.0]], "atoms_Å": ["Ta 0.95 1.34 1.00 held", "Ta 1.90 2.69 3.33 held", "Ta 2.85 4.03 5.67", "Ta 0.05 -0.04 7.98", "Ta 0.00 4.03 1.00 held", "Ta 2.85 0.00 3.33 held", "Ta 3.80 1.34 5.59", "Ta -1.06 2.53 7.94", "Ta 3.80 1.34 1.00 held", "Ta -0.95 2.69 3.33 held", "Ta 0.00 4.04 5.68", "Ta 2.96 0.16 7.96", "Ta 2.85 4.03 1.00 held", "Ta 0.00 0.00 3.33 held", "Ta 0.95 1.34 5.68", "Ta 1.85 2.72 7.96", "S -0.01 4.02 9.53", "C 0.00 3.80 11.37", "C 1.37 3.32 11.85", "C 1.24 2.70 13.22", "F 0.42 1.58 13.15", "F 0.64 3.59 14.09", "C 2.59 2.24 13.85", "F 3.10 1.26 13.03", "F 3.45 3.30 13.83", "C 2.52 1.69 15.31", "F 1.66 0.63 15.34", "F 2.05 2.67 16.14", "C 3.88 1.20 15.92", "F 3.63 0.68 17.14", "F 4.44 0.24 15.15", "F 4.74 2.23 16.05", "H -0.29 4.76 11.82", "H -0.78 3.05 11.56", "H 2.09 4.15 11.88", "H 1.77 2.55 11.16"]}, "run_times": ["rev-vdW-DF2 relaxation of a molecule in VASP, with the learned potential PET-MAD-S choosing the steps (21 atoms): 427 s on 32 vCPUs (AMD EPYC).", "single points of a molecule in VASP, in rev-vdW-DF2, optB88-vdW, BEEF-vdW (21 atoms): 1,040 s on 32 vCPUs (AMD EPYC).", "single points of a molecule in VASP, in r²SCAN+rVV10 (21 atoms): 209 s on 32 vCPUs (AMD EPYC).", "rev-vdW-DF2 relaxation of a molecule in VASP, with the learned potential PET-MAD-S choosing the steps (2 atoms): 160 s on 8 vCPUs (AMD EPYC).", "single points of a molecule in VASP, in rev-vdW-DF2, optB88-vdW, BEEF-vdW (2 atoms): 206 s on 8 vCPUs (AMD EPYC).", "single points of a molecule in VASP, in r²SCAN+rVV10 (2 atoms): 183 s on 8 vCPUs (AMD EPYC).", "search over packings with the learned potential PET-MAD-S and D3 (68 atoms): 307 s on 32 vCPUs (AMD EPYC).", "rev-vdW-DF2 relaxation in VASP, with the learned potential PET-MAD-S choosing the steps, 3 runs (68 atoms): 2,439 to 5,975 s each on 32 vCPUs (AMD EPYC).", "rev-vdW-DF2 relaxation in VASP, with the learned potential PET-MAD-S choosing the steps, 13 runs (16 to 40 atoms): 721 to 3,881 s each on 16 vCPUs (AMD EPYC, Intel Xeon).", "single points in VASP, in rev-vdW-DF2, optB88-vdW, BEEF-vdW (68 atoms): 2,820 s on 32 vCPUs (AMD EPYC).", "single points in VASP, in r²SCAN+rVV10, 6 runs (16 to 68 atoms): 2,812 to 7,135 s each on 32 vCPUs (AMD EPYC, Intel Xeon).", "single points in VASP, in rev-vdW-DF2, with spin (68 atoms): 1,313 s on 32 vCPUs (AMD EPYC).", "single points in VASP, in rev-vdW-DF2, optB88-vdW, BEEF-vdW, 7 runs (16 to 40 atoms): 1,838 to 3,522 s each on 16 vCPUs (AMD EPYC).", "search over packings with the learned potential PET-MAD-S and D3, 2 runs (36 to 40 atoms): 125 to 178 s each on 16 vCPUs (AMD EPYC, Intel Xeon).", "single points in VASP, in rev-vdW-DF2, with spin, 2 runs (36 to 40 atoms): 771 to 1,127 s each on 16 vCPUs (AMD EPYC)."]}